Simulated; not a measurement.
{"formula": "Gd6SeO12", "space_group": "R-3", "property": "magnetic ground state among collinear orders", "method": {"name": "r²SCAN", "program": "dft", "known_error": "On compounds whose moments are Gd's in our tests, it told rightly whether a magnet has a net moment or is an antiferromagnet in 74 of 88, and gave a net moment to 14 of the 68 antiferromagnets. Its competing phases and elements may have used any of our builds. Put on one zero, their energies agreed within 0.13 meV per atom in nine of ten, but about one magnetic run in fifty ended in another state."}, "notes": ["The moments are spins alone, and a site's is that within a sphere whose radius is about 0.4 of its atom's shortest bond.", "The gap in r²SCAN is typically 20 to 30% too narrow, by our tests."], "caution": "Some of these results are doubtful; see the notes after them.", "values": {"magnetic_order": "antiferromagnetic", "kind_of_order_is_decided_in_this_method": true, "net_moment_μB_per_formula_unit": 0.0, "site_moments_μB": {"Gd": [6.82, -6.82]}, "list_of_orders": [{"order": "the ground state's order (spins opposed in all of the Gd–Gd pairs at 3.60 Å, none at 3.64 Å and all at 3.66 Å)", "energy_meV_per_magnetic_atom": -5.2}, {"order": "spins opposed in 2/3 of the Gd–Gd pairs at 3.60 Å, 2/3 at 3.64 Å and 1/3 at 3.66 Å", "energy_meV_per_magnetic_atom": -4.5}, {"order": "spins opposed in half of the Gd–Gd pairs at 3.60 Å, all at 3.64 Å and all at 3.66 Å", "energy_meV_per_magnetic_atom": -4.3}, {"order": "spins opposed in half of the Gd–Gd pairs at 3.60 Å, 1/3 at 3.64 Å and all at 3.66 Å", "energy_meV_per_magnetic_atom": -4.2}, {"order": "parallel spins", "energy_meV_per_magnetic_atom": 0}]}, "structure": {"cell": {"a": 9.813, "c": 9.425}, "sites": [["Gd", "18f", 0.0467, 0.2562, 0.6465], ["Se", "3a", 0, 0, 0], ["O", "18f", 0.0356, 0.2272, 0.4042], ["O", "18f", 0.0429, 0.1747, 0.8934]], "relaxed_in": "r²SCAN", "starting_structure": "a guess, made by putting other elements into another crystal's structure, and relaxing or resizing it with learned potentials"}, "ground_state": {"method": "r²SCAN", "program": "dft", "energy_above_hull_meV_per_atom": 21}, "notes_on_the_results": {"notes": ["By their coarse meshes of k-points, the list's energies can be several meV off.", "Spins are opposed in all of the Gd–Gd pairs at 3.60 Å and in none at 3.64 Å.", "This is the lowest state found from 13 collinear starts. The list's distances and energies, per Gd, are from rougher runs with fewer k-points, on the structure relaxed from parallel spins. With the full k-points, and relaxed only where that promised a gain, this state lies 5.2 meV per Gd below parallel spins. Relaxing this order promised next to no gain, so its structure is the one to which the parallel start relaxed. The list leaves out further states, from −4.2 up."]}}